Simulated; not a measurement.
{"series": "Clusters of 3 Cu atoms", "what_changes": "the substrate", "about": "These values are gathered from the members' own records, and the series may have further members that aren't given here. A pair of members is compared in the methods that have both. The methods disagree on it if two put it in opposite orders, each by more than any stated margin, and it's otherwise too close to tell if one is within that margin. Signs are counted likewise. A percentage is null where the mean size is within the margin. Agreement between methods doesn't show that they're right.", "quantities": [{"quantity": "heaped less flat, for the whole cluster (positive if flat is lower), in eV", "methods_and_checks": ["Slab DFT in our DFT code, on the lowest flat and heaped clusters that a search with learned potentials and DFT found. Each semilocal method relaxed those, and any hybrid's or VASP's values are single points. A positive binding is a gain. One that breaks or much stretches a bond of the slab counts as reacted, and is used only where no other was found, or where most clusters react. A cluster is heaped if an atom sits on top of others, or stands over 1.2 Å above one and clearly further from the slab, so an upright one counts. Any other is called flat, and can be tilted, puckered or even three-dimensional. Either may be a saddle. This method missed our own marks against measurements. In r²SCAN+rVV10, dimers' binding on metals had a median error of 47% (0.09 eV; always guessing the measured median gives 34%), too strong in 6 of 14, with the right sign in 10 of 11 changes over 0.1 eV. Lone atoms' binding, nearly all on metals, had a median error of 26% (0.53 eV; always guessing the measured median gives 15%), too strong in 21 of 26, with the right sign in 48 of 62 changes over 0.1 eV. Whether the flat cluster of six is the lower gave the observed wetting in 50 of 59 pairs, and wrongly said 'wets' in 9 and 'does not wet' in 0, while guessing that metals alone are wetted gets 50. No nitride, silica or passivated face was among these. The search can miss a form's lowest cluster, and the slab, its mesh or a sheet's cell can be too small. A search of twice the effort from another seed, on 25 random pairs whose surface mostly stays intact, ended over 0.1 eV lower for 8 of 129 structures and as much higher for 1 (by at most 1.2 eV, or 11% of that one's binding against free atoms). It found 6 forms that the first hadn't, and missed 3. With a denser mesh (and a metal one layer thicker) or a wider sheet, the binding per atom of 12 clusters of four against free atoms moved by at most 0.09 eV (2%). Heaped less flat moved by at most 0.11 eV (10% of its mean size), but for one case whose new search missed the lowest heap, by 2.0 eV."], "members": [{"member": "4H-SiC(0001), with one H on each top Si atom", "note": "A reacted structure lies 0.9 eV lower in r²SCAN+rVV10. In PBEsol its lone adatom is another, from a wider search. Its own record lists doubts.", "r²SCAN+rVV10": -0.33, "rev-vdW-DF2": -0.55}, {"member": "Ag(111)", "r²SCAN+rVV10": 0.84, "RPBE": 0.45, "PBEsol": 0.84}, {"member": "Al(111)", "r²SCAN+rVV10": 1.32, "RPBE": 1.02}, {"member": "Cu(111)", "r²SCAN+rVV10": 1.18, "RPBE": 0.71, "PBEsol": 1.12}, {"member": "Ge(100)-(2×1), with one H on each dimer atom", "note": "Its flat form's atoms differ in height by 1.6 Å, so that form isn't a level layer. A reacted structure lies 1.2 eV lower in r²SCAN+rVV10. Its own record lists doubts.", "r²SCAN+rVV10": 0.0, "PBEsol": 0.01, "rev-vdW-DF2": 0.0}, {"member": "Ir(111)", "r²SCAN+rVV10": 1.54, "RPBE": 1.06, "PBEsol": 1.48}, {"member": "Mo(110), with half a layer of O in threefold hollows (2×1)", "note": "Its own record lists doubts.", "r²SCAN+rVV10": 1.23, "RPBE": 0.92, "PBEsol": 1.37}, {"member": "Pt(111)", "note": "Its own record lists doubts.", "r²SCAN+rVV10": 1.54, "RPBE": 1.06, "PBEsol": 1.45}, {"member": "Rh(111)", "note": "Its own record lists doubts.", "PBEsol": 1.5, "RPBE": 1.08}, {"member": "Ru(0001)", "note": "Its own record lists doubts.", "r²SCAN+rVV10": 1.7, "RPBE": 1.25, "PBEsol": 1.68}, {"member": "Ru(0001), with a full layer of H in fcc hollows", "note": "Its own record lists doubts.", "r²SCAN+rVV10": 0.93, "RPBE": 0.37, "PBEsol": 0.94}, {"member": "Ru(0001), with a quarter layer of O in hcp hollows (2×2)", "note": "Its own record lists doubts.", "r²SCAN+rVV10": 1.37, "RPBE": 0.64, "PBEsol": 1.23}, {"member": "Si(100)-(2×1), with one Cl on each dimer atom", "note": "Its flat form's atoms differ in height by 1.7 Å, so that form isn't a level layer. A reacted structure lies 0.9 eV lower in r²SCAN+rVV10. Its own record lists doubts.", "r²SCAN+rVV10": 0.32, "PBEsol": 0.27, "rev-vdW-DF2": 0.24}, {"member": "Si(100)-(2×1), with one H on each dimer atom", "note": "Its flat form's atoms differ in height by 1.3 Å, so that form isn't a level layer. A reacted structure lies 0.6 eV lower in r²SCAN+rVV10. Its own record lists doubts.", "r²SCAN+rVV10": 0.56, "PBEsol": 0.58, "rev-vdW-DF2": 0.44}, {"member": "Si(100)-(2×1), with one NH₂ and one H on each dimer, and every NH₂ on the same side of the row", "note": "Its heaped form reaches 1.3 Å deeper than the flat one, into the surface or a hollow of it, and so isn't a mound on top. A reacted structure lies 0.3 eV lower in r²SCAN+rVV10. Its own record lists doubts.", "r²SCAN+rVV10": 0.16, "PBEsol": 0.2, "rev-vdW-DF2": 0.28}, {"member": "Si(100)-(2×1), with one OH and one H on each dimer, and every OH on the same side of the row", "note": "Its flat form's atoms differ in height by 1.6 Å, so that form isn't a level layer. A reacted structure lies 0.6 eV lower in r²SCAN+rVV10. Its own record lists doubts.", "PBEsol": 0.25, "rev-vdW-DF2": 0.04}, {"member": "Si(111), with one H on each top Si atom", "note": "A reacted structure lies 1.2 eV lower in r²SCAN+rVV10. Its own record lists doubts.", "r²SCAN+rVV10": -0.09, "PBEsol": -0.17, "rev-vdW-DF2": 0.05}, {"member": "Si₀.₅Ge₀.₅(100)-(2×1), with one H on each dimer atom", "note": "Its flat form's atoms differ in height by 1.4 Å, so that form isn't a level layer. A reacted structure lies 0.8 eV lower in r²SCAN+rVV10. Its own record lists doubts.", "r²SCAN+rVV10": 0.36, "PBEsol": 0.51, "rev-vdW-DF2": 0.26}, {"member": "Ta(110)", "r²SCAN+rVV10": 1.92, "RPBE": 1.57, "PBEsol": 1.82}, {"member": "TiN(111), with a full layer of F in the places of the next N", "note": "Its own record lists doubts.", "r²SCAN+rVV10": -0.4}, {"member": "TiN(111), with a full layer of NH in the places of the next N", "note": "Its own record lists doubts.", "r²SCAN+rVV10": -0.91, "PBEsol": -0.41}, {"member": "TiN(111), with a full layer of O in the places of the next N", "r²SCAN+rVV10": -0.12, "RPBE": -0.47, "PBEsol": -0.19}, {"member": "TiN(111), with a full layer of O in the places of the next N, and H on one O in three", "note": "In RPBE its lone adatom is another, from a wider search. Its own record lists doubts.", "r²SCAN+rVV10": -0.85, "RPBE": -1.27, "PBEsol": -0.89}, {"member": "W(110)", "r²SCAN+rVV10": 1.73, "RPBE": 1.35, "PBEsol": 1.68}, {"member": "W(110), with half a layer of O in threefold hollows (2×1)", "r²SCAN+rVV10": 0.99, "RPBE": 0.58, "PBEsol": 0.99}, {"member": "a free monolayer of MoS₂, with one top S in 16 missing", "note": "Its own record lists doubts.", "r²SCAN+rVV10": 0.24, "PBEsol": 0.22, "rev-vdW-DF2": -0.06}, {"member": "bare AlN(10-10)", "r²SCAN+rVV10": 1.12, "PBEsol": 1.14, "rev-vdW-DF2": 0.97}, {"member": "bare GaAs(110)", "note": "Its heaped form reaches 2.4 Å deeper than the flat one, into the surface or a hollow of it, and so isn't a mound on top. Its own record lists doubts.", "r²SCAN+rVV10": 0.01, "PBEsol": -0.04, "rev-vdW-DF2": 0.08}, {"member": "bare GaN(10-10)", "r²SCAN+rVV10": 1.1, "PBEsol": 0.99, "rev-vdW-DF2": 0.84}, {"member": "bare Ge(100), with buckled dimers (p(2×2))", "note": "Its heaped form reaches 2.4 Å deeper than the flat one, into the surface or a hollow of it, and so isn't a mound on top. In rev-vdW-DF2 its lone adatom is another, from a wider search. Its own record lists doubts.", "r²SCAN+rVV10": -0.2, "PBEsol": -0.59, "rev-vdW-DF2": -0.37}, {"member": "bare InP(110)", "note": "Its flat form's atoms differ in height by 2.2 Å, so that form isn't a level layer. A reacted structure lies 0.6 eV lower in r²SCAN+rVV10. Its own record lists doubts.", "r²SCAN+rVV10": 0.23, "PBEsol": 0.21}, {"member": "bare IrO₂(110)", "note": "Its own record lists doubts.", "r²SCAN+rVV10": 0.81, "RPBE": 0.3, "PBEsol": 0.7}, {"member": "bare MgO(100)", "note": "Its flat form's atoms differ in height by 1.1 Å, so that form isn't a level layer.", "r²SCAN+rVV10": -0.25, "PBEsol": -0.26, "rev-vdW-DF2": -0.28}, {"member": "bare NiAl(110)", "r²SCAN+rVV10": 1.13, "RPBE": 0.7}, {"member": "bare RuAl(110)", "note": "Its own record lists doubts.", "PBEsol": 1.36, "r²SCAN+rVV10": 1.38, "RPBE": 0.97}, {"member": "bare RuO₂(110)", "note": "In r²SCAN+rVV10 and RPBE its lone adatom is another, from a wider search. Its own record lists doubts.", "PBEsol": 0.28, "r²SCAN+rVV10": 0.44, "RPBE": -0.16}, {"member": "bare Si(100), with buckled dimers (p(2×2))", "note": "Its heaped form reaches 2.4 Å deeper than the flat one, into the surface or a hollow of it, and so isn't a mound on top. In HSE06+D3(BJ) a structure is from another search. Its own record lists doubts.", "r²SCAN+rVV10": 0.38, "PBEsol": 0.11, "rev-vdW-DF2": 0.3}, {"member": "bare Si₀.₅Ge₀.₅(100), with buckled dimers (p(2×2))", "note": "Its heaped form reaches 2.5 Å deeper than the flat one, into the surface or a hollow of it, and so isn't a mound on top. Its own record lists doubts.", "r²SCAN+rVV10": 0.1, "PBEsol": -0.03, "rev-vdW-DF2": 0.13}, {"member": "bare TaC(100)", "r²SCAN+rVV10": 0.63, "RPBE": 0.26, "PBEsol": 0.63}, {"member": "bare TiC(100)", "r²SCAN+rVV10": 0.37, "RPBE": -0.02, "PBEsol": 0.41}, {"member": "bare TiN(100)", "r²SCAN+rVV10": 0.15, "RPBE": -0.1, "PBEsol": 0.07}, {"member": "bare WC(0001), ending in W", "r²SCAN+rVV10": 1.71, "RPBE": 1.22, "PBEsol": 1.7}, {"member": "bare bixbyite In₂O₃(111)", "note": "Its own record lists doubts.", "r²SCAN+rVV10": 0.28, "PBEsol": 0.23, "rev-vdW-DF2": 0.07}, {"member": "bare cubic TaN(100), distorted", "note": "In r²SCAN+rVV10 and RPBE its lone adatom is another, from a wider search. Its own record lists doubts.", "PBEsol": 0.55, "r²SCAN+rVV10": 0.52, "RPBE": 0.28}, {"member": "bare hexagonal La₂O₃(0001)", "r²SCAN+rVV10": 0.39, "PBEsol": 0.39, "rev-vdW-DF2": 0.29}, {"member": "bare monoclinic HfO₂(-111)", "r²SCAN+rVV10": 0.45, "PBEsol": 0.38, "rev-vdW-DF2": 0.28}, {"member": "bare monoclinic WO₃(001)", "note": "Its own record lists doubts.", "r²SCAN+rVV10": 0.8, "PBEsol": 0.57, "rev-vdW-DF2": 0.47}, {"member": "bare monoclinic ZrO₂(-111)", "r²SCAN+rVV10": 0.34, "PBEsol": 0.33, "rev-vdW-DF2": 0.28}, {"member": "bare rutile TiO₂(110)", "note": "Its own record lists doubts.", "r²SCAN+rVV10": -0.03, "PBEsol": -0.08, "rev-vdW-DF2": -0.1}, {"member": "bare wurtzite ZnO(10-10)", "r²SCAN+rVV10": 0.7, "PBEsol": 0.45, "rev-vdW-DF2": 0.38}, {"member": "bare α-Al₂O₃(0001)", "note": "Its flat form's atoms differ in height by 1.5 Å, so that form isn't a level layer.", "r²SCAN+rVV10": 0.29, "PBEsol": 0.3, "rev-vdW-DF2": 0.24}, {"member": "bare α-MoO₃(010)", "note": "Its own record lists doubts.", "r²SCAN+rVV10": 0.5, "PBEsol": 0.25}, {"member": "fluorinated α-Al₂O₃(0001), with 15.3 bridging F per nm²", "r²SCAN+rVV10": -0.2, "PBEsol": -0.17, "rev-vdW-DF2": -0.1}, {"member": "graphene", "r²SCAN+rVV10": -0.55, "PBEsol": -0.58, "rev-vdW-DF2": -0.6}, {"member": "hydroxylated monoclinic HfO₂(-111), with 2.3 terminal OH and 2.3 bridging OH per nm²", "note": "Its own record lists doubts.", "r²SCAN+rVV10": 0.47, "PBEsol": 0.35, "rev-vdW-DF2": 0.24}, {"member": "monolayer 1T-HfS₂", "note": "Its flat form's atoms differ in height by 1.0 Å, so that form isn't a level layer. Its own record lists doubts.", "r²SCAN+rVV10": -0.19, "PBEsol": -0.21}, {"member": "monolayer 1T-PtSe₂", "note": "A reacted structure lies 2.3 eV lower in r²SCAN+rVV10. Its own record lists doubts.", "r²SCAN+rVV10": -0.07, "PBEsol": -0.06, "rev-vdW-DF2": -0.12}, {"member": "monolayer MoSe₂", "r²SCAN+rVV10": -0.29, "PBEsol": -0.39, "rev-vdW-DF2": -0.26}, {"member": "monolayer MoS₂", "r²SCAN+rVV10": -0.19, "PBEsol": -0.29, "rev-vdW-DF2": -0.19}, {"member": "monolayer MoTe₂", "r²SCAN+rVV10": -0.23, "PBEsol": -0.4, "rev-vdW-DF2": -0.28}, {"member": "monolayer WSe₂", "note": "Its own record lists doubts.", "r²SCAN+rVV10": -0.24, "PBEsol": -0.35, "rev-vdW-DF2": -0.23}, {"member": "monolayer WS₂", "note": "Its own record lists doubts.", "r²SCAN+rVV10": -0.15, "PBEsol": -0.26, "rev-vdW-DF2": -0.16}, {"member": "α-cristobalite SiO₂(101) with 2.4 OSiMe₃ and 2.4 OH per nm²", "note": "Its flat form's atoms differ in height by 0.9 Å, so that form isn't a level layer. A reacted structure lies 0.9 eV lower in r²SCAN+rVV10. Its own record lists doubts.", "r²SCAN+rVV10": -0.29, "PBEsol": -0.18, "rev-vdW-DF2": -0.26}, {"member": "α-cristobalite SiO₂(101) with 4.9 Cl per nm²", "r²SCAN+rVV10": -0.64, "rev-vdW-DF2": -0.46}, {"member": "α-cristobalite SiO₂(101) with 4.9 F per nm²", "note": "Its flat form's atoms differ in height by 1.0 Å, so that form isn't a level layer.", "r²SCAN+rVV10": -0.13, "rev-vdW-DF2": -0.11}, {"member": "α-cristobalite SiO₂(101) with 4.9 NH₂ per nm²", "note": "Its flat form's atoms differ in height by 1.2 Å, so that form isn't a level layer. Its own record lists doubts.", "r²SCAN+rVV10": -0.08, "PBEsol": -0.11, "rev-vdW-DF2": -0.08}, {"member": "α-cristobalite SiO₂(101) with 4.9 Si–CH₃ per nm²", "note": "Its flat form's atoms differ in height by 1.0 Å, so that form isn't a level layer.", "r²SCAN+rVV10": -0.3, "PBEsol": -0.2, "rev-vdW-DF2": -0.28}, {"member": "α-cristobalite SiO₂(101) with 4.9 Si–H per nm²", "note": "A reacted structure lies 0.7 eV lower in r²SCAN+rVV10. Its own record lists doubts.", "r²SCAN+rVV10": 0.22, "PBEsol": 0.41, "rev-vdW-DF2": 0.08}, {"member": "α-cristobalite SiO₂(101) with 4.9 single silanols per nm²", "note": "Its own record lists doubts.", "r²SCAN+rVV10": 0.19, "PBEsol": 0.12, "rev-vdW-DF2": 0.16}, {"member": "β-Si₃N₄(0001) with 6.0 Si–H and 6.0 NH per nm²", "note": "A reacted structure lies 0.5 eV lower in r²SCAN+rVV10. Its own record lists doubts.", "r²SCAN+rVV10": -0.23, "PBEsol": -0.23, "rev-vdW-DF2": -0.28}, {"member": "β-Si₃N₄(10-10) with 4.5 NH₂ and 4.5 NH per nm²", "note": "Its own record lists doubts.", "r²SCAN+rVV10": -0.02, "PBEsol": -0.12, "rev-vdW-DF2": 0.05}, {"member": "θ-TaN(0001), with a full layer of NH in the places of the next N", "note": "Its own record lists doubts.", "PBEsol": -1.0, "r²SCAN+rVV10": -1.1}]}, {"quantity": "binding per atom, against lone adatoms, in eV"}, {"quantity": "energy per atom over the bulk metal, in eV", "methods_and_checks": ["Slab DFT in our DFT code, on the lowest flat and heaped clusters that a search with learned potentials and DFT found. Each semilocal method relaxed those, and any hybrid's or VASP's values are single points. A positive binding is a gain. One that breaks or much stretches a bond of the slab counts as reacted, and is used only where no other was found, or where most clusters react. A cluster is heaped if an atom sits on top of others, or stands over 1.2 Å above one and clearly further from the slab, so an upright one counts. Any other is called flat, and can be tilted, puckered or even three-dimensional. Either may be a saddle. This method missed our own marks against measurements. In r²SCAN+rVV10, dimers' binding on metals had a median error of 47% (0.09 eV; always guessing the measured median gives 34%), too strong in 6 of 14, with the right sign in 10 of 11 changes over 0.1 eV. Lone atoms' binding, nearly all on metals, had a median error of 26% (0.53 eV; always guessing the measured median gives 15%), too strong in 21 of 26, with the right sign in 48 of 62 changes over 0.1 eV. Whether the flat cluster of six is the lower gave the observed wetting in 50 of 59 pairs, and wrongly said 'wets' in 9 and 'does not wet' in 0, while guessing that metals alone are wetted gets 50. No nitride, silica or passivated face was among these. The search can miss a form's lowest cluster, and the slab, its mesh or a sheet's cell can be too small. A search of twice the effort from another seed, on 25 random pairs whose surface mostly stays intact, ended over 0.1 eV lower for 8 of 129 structures and as much higher for 1 (by at most 1.2 eV, or 11% of that one's binding against free atoms). It found 6 forms that the first hadn't, and missed 3. With a denser mesh (and a metal one layer thicker) or a wider sheet, the binding per atom of 12 clusters of four against free atoms moved by at most 0.09 eV (2%). Heaped less flat moved by at most 0.11 eV (10% of its mean size), but for one case whose new search missed the lowest heap, by 2.0 eV."], "members": [{"member": "4H-SiC(0001), with one H on each top Si atom", "note": "A reacted structure lies 0.9 eV lower in r²SCAN+rVV10. In PBEsol its lone adatom is another, from a wider search. Its own record lists doubts.", "r²SCAN+rVV10": 2.24, "PBEsol": 2.08, "rev-vdW-DF2": 1.98}, {"member": "Ag(111)", "r²SCAN+rVV10": 1.09, "RPBE": 0.87, "PBEsol": 1.04}, {"member": "Al(111)", "r²SCAN+rVV10": 0.63, "RPBE": 0.3, "PBEsol": 0.52}, {"member": "Co(0001)", "RPBE": 0.35, "r²SCAN+rVV10": 0.52}, {"member": "Cu(100)", "r²SCAN+rVV10": 0.46, "RPBE": 0.33, "PBEsol": 0.44}, {"member": "Cu(111)", "r²SCAN+rVV10": 0.72, "RPBE": 0.55, "PBEsol": 0.72}, {"member": "Ge(100)-(2×1), with one H on each dimer atom", "note": "Its flat form's atoms differ in height by 1.6 Å, so that form isn't a level layer. A reacted structure lies 1.2 eV lower in r²SCAN+rVV10. Its own record lists doubts.", "r²SCAN+rVV10": 1.57, "PBEsol": 1.38, "rev-vdW-DF2": 1.34}, {"member": "Ir(111)", "r²SCAN+rVV10": 0.28, "RPBE": 0.15, "PBEsol": 0.29}, {"member": "Mo(110)", "r²SCAN+rVV10": 0.18, "RPBE": -0.03, "PBEsol": 0.13}, {"member": "Mo(110), with half a layer of O in threefold hollows (2×1)", "note": "Its own record lists doubts.", "r²SCAN+rVV10": 0.85, "RPBE": 0.67, "PBEsol": 0.79}, {"member": "Pt(111)", "note": "Its own record lists doubts.", "r²SCAN+rVV10": 0.25, "RPBE": 0.15, "PBEsol": 0.29}, {"member": "Rh(111)", "note": "Its own record lists doubts.", "PBEsol": 0.38, "r²SCAN+rVV10": 0.4, "RPBE": 0.25}, {"member": "Ru(0001)", "note": "Its own record lists doubts.", "r²SCAN+rVV10": 0.28, "RPBE": 0.11, "PBEsol": 0.25}, {"member": "Ru(0001), with a full layer of H in fcc hollows", "note": "Its own record lists doubts.", "r²SCAN+rVV10": 0.89, "RPBE": 0.78, "PBEsol": 0.82}, {"member": "Ru(0001), with a quarter layer of O in hcp hollows (2×2)", "note": "Its own record lists doubts.", "r²SCAN+rVV10": 0.6, "RPBE": 0.57, "PBEsol": 0.63}, {"member": "Si(100)-(2×1), with one Cl on each dimer atom", "note": "Its flat form's atoms differ in height by 1.7 Å, so that form isn't a level layer. A reacted structure lies 0.9 eV lower in r²SCAN+rVV10. Its own record lists doubts.", "r²SCAN+rVV10": 1.38, "PBEsol": 1.16, "rev-vdW-DF2": 1.29}, {"member": "Si(100)-(2×1), with one F on each dimer atom", "note": "The surface reacts, and a lower structure may well have been missed.", "r²SCAN+rVV10": 1.24, "PBEsol": 1.14, "rev-vdW-DF2": 1.17}, {"member": "Si(100)-(2×1), with one H on each dimer atom", "note": "Its flat form's atoms differ in height by 1.3 Å, so that form isn't a level layer. A reacted structure lies 0.6 eV lower in r²SCAN+rVV10. Its own record lists doubts.", "r²SCAN+rVV10": 1.49, "PBEsol": 1.26, "rev-vdW-DF2": 1.37}, {"member": "Si(100)-(2×1), with one NH₂ and one H on each dimer, and every NH₂ on the same side of the row", "note": "Its heaped form reaches 1.3 Å deeper than the flat one, into the surface or a hollow of it, and so isn't a mound on top. A reacted structure lies 0.3 eV lower in r²SCAN+rVV10. Its own record lists doubts.", "r²SCAN+rVV10": 1.25, "PBEsol": 1.01, "rev-vdW-DF2": 1.1}, {"member": "Si(100)-(2×1), with one OH and one H on each dimer, and every OH on the same side of the row", "note": "Its flat form's atoms differ in height by 1.6 Å, so that form isn't a level layer. A reacted structure lies 0.6 eV lower in r²SCAN+rVV10. Its own record lists doubts.", "r²SCAN+rVV10": 1.44, "PBEsol": 1.22, "rev-vdW-DF2": 1.34}, {"member": "Si(110), with one H on each top Si atom", "note": "A reacted structure lies 2.1 eV lower in r²SCAN+rVV10. Its own record lists doubts.", "r²SCAN+rVV10": 1.96, "rev-vdW-DF2": 1.71}, {"member": "Si(111), with one CH₃ on each top Si atom", "note": "Its flat form's atoms differ in height by 1.6 Å, so that form isn't a level layer. The cluster that the energies use lies wholly beneath the slab's top layer, so they say nothing of how the metal binds to this surface or wets it. A cluster on top may be only metastable, and bindings can't be compared between metals here. Its own record lists doubts.", "r²SCAN+rVV10": 1.78, "PBEsol": 1.37, "rev-vdW-DF2": 1.76}, {"member": "Si(111), with one H on each top Si atom", "note": "A reacted structure lies 1.2 eV lower in r²SCAN+rVV10. Its own record lists doubts.", "r²SCAN+rVV10": 1.81, "PBEsol": 1.58, "rev-vdW-DF2": 1.64}, {"member": "Si₀.₅Ge₀.₅(100)-(2×1), with one H on each dimer atom", "note": "Its flat form's atoms differ in height by 1.4 Å, so that form isn't a level layer. A reacted structure lies 0.8 eV lower in r²SCAN+rVV10. Its own record lists doubts.", "r²SCAN+rVV10": 1.5, "PBEsol": 1.27, "rev-vdW-DF2": 1.35}, {"member": "Ta(110)", "r²SCAN+rVV10": -0.04, "RPBE": -0.26, "PBEsol": -0.02}, {"member": "Ti(0001)", "note": "Its own record lists doubts.", "PBEsol": 0.03, "r²SCAN+rVV10": 0.24}, {"member": "TiN(111), with a full layer of F in the places of the next N", "note": "Its own record lists doubts.", "r²SCAN+rVV10": 2.46, "RPBE": 1.83, "PBEsol": 2.46}, {"member": "TiN(111), with a full layer of NH in the places of the next N", "note": "Its own record lists doubts.", "r²SCAN+rVV10": 1.71, "PBEsol": 1.58}, {"member": "TiN(111), with a full layer of O in the places of the next N", "r²SCAN+rVV10": 1.64, "RPBE": 1.22, "PBEsol": 1.63}, {"member": "TiN(111), with a full layer of O in the places of the next N, and H on one O in three", "note": "In RPBE its lone adatom is another, from a wider search. Its own record lists doubts.", "r²SCAN+rVV10": 1.82, "RPBE": 1.42, "PBEsol": 1.8}, {"member": "W(110)", "r²SCAN+rVV10": 0.05, "RPBE": -0.13, "PBEsol": 0.04}, {"member": "W(110), with half a layer of O in threefold hollows (2×1)", "r²SCAN+rVV10": 0.69, "RPBE": 0.53, "PBEsol": 0.65}, {"member": "a free monolayer of MoS₂, with one top S in 16 missing", "note": "Its own record lists doubts.", "r²SCAN+rVV10": 1.11, "PBEsol": 1.07, "rev-vdW-DF2": 1.02}, {"member": "bare AlN(10-10)", "r²SCAN+rVV10": 1.06, "PBEsol": 1.01, "rev-vdW-DF2": 0.87}, {"member": "bare C54-TiSi₂(001)", "note": "The surface reacts, and a lower structure may well have been missed.", "r²SCAN+rVV10": -0.55, "RPBE": -0.36, "PBEsol": -0.37}, {"member": "bare CoSi₂(111), ending in a Si–Co–Si trilayer", "r²SCAN+rVV10": -0.15, "RPBE": -0.16}, {"member": "bare GaAs(110)", "note": "Its heaped form reaches 2.4 Å deeper than the flat one, into the surface or a hollow of it, and so isn't a mound on top. Its own record lists doubts.", "r²SCAN+rVV10": 1.17, "PBEsol": 1.03, "rev-vdW-DF2": 0.99}, {"member": "bare GaN(10-10)", "r²SCAN+rVV10": 1.04, "PBEsol": 1.04, "rev-vdW-DF2": 0.88}, {"member": "bare Ge(100), with buckled dimers (p(2×2))", "note": "Its heaped form reaches 2.4 Å deeper than the flat one, into the surface or a hollow of it, and so isn't a mound on top. In rev-vdW-DF2 its lone adatom is another, from a wider search. Its own record lists doubts.", "r²SCAN+rVV10": 0.8, "PBEsol": 0.66, "rev-vdW-DF2": 0.6}, {"member": "bare InP(110)", "note": "Its flat form's atoms differ in height by 2.2 Å, so that form isn't a level layer. A reacted structure lies 0.6 eV lower in r²SCAN+rVV10. Its own record lists doubts.", "r²SCAN+rVV10": 0.97, "PBEsol": 0.9, "rev-vdW-DF2": 0.83}, {"member": "bare IrO₂(110)", "note": "Its own record lists doubts.", "r²SCAN+rVV10": 0.41, "RPBE": 0.41, "PBEsol": 0.55}, {"member": "bare MgO(100)", "note": "Its flat form's atoms differ in height by 1.1 Å, so that form isn't a level layer.", "r²SCAN+rVV10": 1.94, "PBEsol": 1.91, "rev-vdW-DF2": 1.72}, {"member": "bare NiAl(110)", "r²SCAN+rVV10": 0.56, "RPBE": 0.36}, {"member": "bare NiSi(010), in the setting Pnma, whose b is the shortest axis", "note": "The surface reacts, and a lower structure may well have been missed.", "r²SCAN+rVV10": -0.22, "RPBE": -0.19}, {"member": "bare RuAl(110)", "note": "Its own record lists doubts.", "PBEsol": 0.37, "r²SCAN+rVV10": 0.43, "RPBE": 0.22}, {"member": "bare RuO₂(110)", "note": "In r²SCAN+rVV10 and RPBE its lone adatom is another, from a wider search. Its own record lists doubts.", "PBEsol": 0.91, "r²SCAN+rVV10": 0.89, "RPBE": 0.71}, {"member": "bare Si(100), with buckled dimers (p(2×2))", "note": "Its heaped form reaches 2.4 Å deeper than the flat one, into the surface or a hollow of it, and so isn't a mound on top. In HSE06+D3(BJ) a structure is from another search. Its own record lists doubts.", "r²SCAN+rVV10": 0.49, "PBEsol": 0.55, "rev-vdW-DF2": 0.48}, {"member": "bare Si₀.₅Ge₀.₅(100), with buckled dimers (p(2×2))", "note": "Its heaped form reaches 2.5 Å deeper than the flat one, into the surface or a hollow of it, and so isn't a mound on top. Its own record lists doubts.", "r²SCAN+rVV10": 0.68, "PBEsol": 0.71, "rev-vdW-DF2": 0.66}, {"member": "bare TaC(100)", "r²SCAN+rVV10": 0.9, "RPBE": 0.74, "PBEsol": 0.82}, {"member": "bare TiC(100)", "r²SCAN+rVV10": 0.92, "RPBE": 0.72, "PBEsol": 0.84}, {"member": "bare TiN(100)", "r²SCAN+rVV10": 1.47, "RPBE": 1.23, "PBEsol": 1.44}, {"member": "bare TiN(111), ending in Ti", "note": "Its own record lists doubts.", "PBEsol": 0.03, "r²SCAN+rVV10": 0.08, "RPBE": -0.18}, {"member": "bare WC(0001), ending in W", "r²SCAN+rVV10": 0.18, "RPBE": 0.02, "PBEsol": 0.15}, {"member": "bare ZrN(100)", "r²SCAN+rVV10": 1.17, "RPBE": 0.96, "PBEsol": 1.18}, {"member": "bare bixbyite In₂O₃(111)", "note": "Its own record lists doubts.", "r²SCAN+rVV10": 1.17, "PBEsol": 1.11, "rev-vdW-DF2": 0.93}, {"member": "bare cubic TaN(100), distorted", "note": "In r²SCAN+rVV10 and RPBE its lone adatom is another, from a wider search. Its own record lists doubts.", "PBEsol": 1.05, "r²SCAN+rVV10": 1.11, "RPBE": 0.94}, {"member": "bare hexagonal La₂O₃(0001)", "r²SCAN+rVV10": 1.74, "PBEsol": 1.72, "rev-vdW-DF2": 1.55}, {"member": "bare monoclinic HfO₂(-111)", "r²SCAN+rVV10": 1.63, "PBEsol": 1.64, "rev-vdW-DF2": 1.47}, {"member": "bare monoclinic WO₃(001)", "note": "Its own record lists doubts.", "r²SCAN+rVV10": 1.0, "PBEsol": 0.98, "rev-vdW-DF2": 0.84}, {"member": "bare monoclinic ZrO₂(-111)", "r²SCAN+rVV10": 1.65, "PBEsol": 1.65, "rev-vdW-DF2": 1.47}, {"member": "bare rutile TiO₂(110)", "note": "Its own record lists doubts.", "r²SCAN+rVV10": 1.51, "PBEsol": 1.5, "rev-vdW-DF2": 1.3}, {"member": "bare tetragonal W₂N(001), of the β-Mo₂N type", "note": "Its own record lists doubts.", "PBEsol": 0.23, "r²SCAN+rVV10": 0.25, "RPBE": 0.16}, {"member": "bare wurtzite ZnO(10-10)", "r²SCAN+rVV10": 1.32, "PBEsol": 1.34, "rev-vdW-DF2": 1.14}, {"member": "bare α-Al₂O₃(0001)", "note": "Its flat form's atoms differ in height by 1.5 Å, so that form isn't a level layer.", "r²SCAN+rVV10": 1.7, "PBEsol": 1.69, "rev-vdW-DF2": 1.45}, {"member": "bare α-MoO₃(010)", "note": "Its own record lists doubts.", "r²SCAN+rVV10": 1.07, "PBEsol": 1.12, "rev-vdW-DF2": 0.99}, {"member": "bare β-Mo₂N(001)", "note": "Its own record lists doubts.", "PBEsol": 0.45, "r²SCAN+rVV10": 0.54, "RPBE": 0.41}, {"member": "bare β-Si₃N₄(0001)", "r²SCAN+rVV10": 0.37, "PBEsol": 0.38, "rev-vdW-DF2": 0.3}, {"member": "bare θ-TaN(0001), ending in Ta", "note": "Its own record lists doubts.", "PBEsol": -0.17, "r²SCAN+rVV10": -0.15, "RPBE": -0.33}, {"member": "chlorinated monoclinic HfO₂(-111), with 2.3 terminal Cl and 6.9 bridging Cl per nm²", "note": "The surface reacts, and a lower structure may well have been missed.", "r²SCAN+rVV10": 1.54, "PBEsol": 1.46, "rev-vdW-DF2": 1.38}, {"member": "fluorinated α-Al₂O₃(0001), with 15.3 bridging F per nm²", "r²SCAN+rVV10": 2.63, "PBEsol": 2.62, "rev-vdW-DF2": 2.29}, {"member": "graphene", "r²SCAN+rVV10": 2.28, "PBEsol": 2.2, "rev-vdW-DF2": 1.99}, {"member": "hydroxylated monoclinic HfO₂(-111), with 2.3 terminal OH and 2.3 bridging OH per nm²", "note": "Its own record lists doubts.", "r²SCAN+rVV10": 1.65, "PBEsol": 1.73, "rev-vdW-DF2": 1.54}, {"member": "hydroxylated α-Al₂O₃(0001), with 15.3 bridging OH per nm²", "note": "In PBEsol its lone adatom is another, from a wider search. Its own record lists doubts.", "r²SCAN+rVV10": 2.13, "PBEsol": 2.11, "rev-vdW-DF2": 1.83}, {"member": "monolayer 1T-HfS₂", "note": "Its flat form's atoms differ in height by 1.0 Å, so that form isn't a level layer. Its own record lists doubts.", "r²SCAN+rVV10": 1.54, "PBEsol": 1.31, "rev-vdW-DF2": 1.27}, {"member": "monolayer 1T-PtSe₂", "note": "A reacted structure lies 2.3 eV lower in r²SCAN+rVV10. Its own record lists doubts.", "r²SCAN+rVV10": 1.73, "PBEsol": 1.64, "rev-vdW-DF2": 1.48}, {"member": "monolayer MoSe₂", "r²SCAN+rVV10": 1.96, "PBEsol": 1.88, "rev-vdW-DF2": 1.72}, {"member": "monolayer MoS₂", "r²SCAN+rVV10": 1.88, "PBEsol": 1.81, "rev-vdW-DF2": 1.64}, {"member": "monolayer MoTe₂", "r²SCAN+rVV10": 1.9, "PBEsol": 1.81, "rev-vdW-DF2": 1.66}, {"member": "monolayer WSe₂", "note": "Its own record lists doubts.", "r²SCAN+rVV10": 2.09, "PBEsol": 1.99, "rev-vdW-DF2": 1.83}, {"member": "monolayer WS₂", "note": "Its own record lists doubts.", "r²SCAN+rVV10": 2.03, "PBEsol": 1.94, "rev-vdW-DF2": 1.77}, {"member": "monolayer h-BN", "r²SCAN+rVV10": 2.39, "PBEsol": 2.33, "rev-vdW-DF2": 2.06}, {"member": "α-cristobalite SiO₂(101) with 2.4 OSiMe₃ and 2.4 OH per nm²", "note": "Its flat form's atoms differ in height by 0.9 Å, so that form isn't a level layer. A reacted structure lies 0.9 eV lower in r²SCAN+rVV10. Its own record lists doubts.", "r²SCAN+rVV10": 2.19, "PBEsol": 2.19, "rev-vdW-DF2": 1.97}, {"member": "α-cristobalite SiO₂(101) with 4.9 Cl per nm²", "r²SCAN+rVV10": 2.38, "rev-vdW-DF2": 2.11}, {"member": "α-cristobalite SiO₂(101) with 4.9 F per nm²", "note": "Its flat form's atoms differ in height by 1.0 Å, so that form isn't a level layer.", "r²SCAN+rVV10": 2.55, "PBEsol": 2.53, "rev-vdW-DF2": 2.23}, {"member": "α-cristobalite SiO₂(101) with 4.9 NH₂ per nm²", "note": "Its flat form's atoms differ in height by 1.2 Å, so that form isn't a level layer. Its own record lists doubts.", "r²SCAN+rVV10": 1.99, "PBEsol": 1.97, "rev-vdW-DF2": 1.74}, {"member": "α-cristobalite SiO₂(101) with 4.9 Si–CH₃ per nm²", "note": "Its flat form's atoms differ in height by 1.0 Å, so that form isn't a level layer.", "r²SCAN+rVV10": 2.39, "PBEsol": 2.36, "rev-vdW-DF2": 2.08}, {"member": "α-cristobalite SiO₂(101) with 4.9 Si–H per nm²", "note": "A reacted structure lies 0.7 eV lower in r²SCAN+rVV10. Its own record lists doubts.", "r²SCAN+rVV10": 2.39, "PBEsol": 2.28, "rev-vdW-DF2": 2.13}, {"member": "α-cristobalite SiO₂(101) with 4.9 single silanols per nm²", "note": "Its own record lists doubts.", "r²SCAN+rVV10": 2.23, "PBEsol": 2.22, "rev-vdW-DF2": 1.98}, {"member": "β-Si₃N₄(0001) with 6.0 Si–H and 6.0 NH per nm²", "note": "A reacted structure lies 0.5 eV lower in r²SCAN+rVV10. Its own record lists doubts.", "r²SCAN+rVV10": 2.19, "PBEsol": 2.08, "rev-vdW-DF2": 1.89}, {"member": "β-Si₃N₄(10-10) with 4.5 NH₂ and 4.5 NH per nm²", "note": "Its own record lists doubts.", "r²SCAN+rVV10": 1.83, "PBEsol": 1.79, "rev-vdW-DF2": 1.57}, {"member": "θ-TaN(0001), with a full layer of NH in the places of the next N", "note": "Its own record lists doubts.", "PBEsol": 1.7, "r²SCAN+rVV10": 1.73}]}]}